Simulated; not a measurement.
{"series": "Wet etching by HF with acetic acid, with 3 further water molecules: Si(OSiH₃)–OSiH₃, with OH or F on the centre", "what_changes": "the number of F groups on the centre", "about": "These values are gathered from the members' own records, and the series may have further members that aren't given here. A pair of members is compared in the methods that have both. The methods disagree on it if two put it in opposite orders, each by more than any stated margin, and it's otherwise too close to tell if one is within that margin. Signs are counted likewise. A percentage is null where the mean size is within the margin. Agreement between methods doesn't show that they're right.", "quantities": [{"quantity": "the free-energy barrier at 25 °C, in kJ/mol, as the largest rise from the separate reactants, their complex or an intermediate", "methods_and_checks": ["Each cluster is a free molecule, whose name gives the bond that breaks after a dash, or as atoms 1 and 2 of its SMILES, and one step's rate isn't a film's etch rate. The functionals' values are def2-TZVPD single points by PySCF 2.15.1, in SMD water unless another continuum is named, on B3LYP-D4's structures, which a learned potential proposed, and with B3LYP-D4's vibrations. Any CCSD(T) is Psi4 1.11's DLPNO, with MP2's correction to the basis limit and ωB97M-V's solvation. The separate reactants are the cluster alone, and the etchant with its waters, each at 1 mol/L but for water, which is pure. Every method's barrier is along the path whose top is the lowest found by ωB97M-V, though it may start from a minimum beside that path, and every method's highest free energy is on that same path, which needn't be the lowest by the other methods. These calculations missed their check against measurements. ωB97M-V's barriers are 13 kJ/mol (17%) off on average for molecules in water, and order 49 of 53 clearly different pairs rightly, but its differences are about as far off as the measured ones are large. Against films' etch rates it's 27 kJ/mol (30%) off for Si, Ge and their compounds, and 44 (54%) too low for metals' oxides. It orders only 24 of 35 clear pairs of films rightly, and wrongly makes nitride faster than silica in dilute HF, and Ge slower than Si in H₂O₂.", "The etchant's parts start together, and the cost of bringing them together from a dilute bath is left out."], "members": [{"member": "Si(OSiH₃)(OH)₂–OSiH₃", "note": "Associative. Its zero leaves out the coming together of C₂H₄O₂ and HF from a dilute bath, whose free energy is +5 kJ/mol by ωB97M-V at 1 mol/L, from three waters round each.", "ωB97M-V": 54.3, "PBE0-D3(BJ)": 56.5, "r²SCAN-D4": 45.8, "LC-ωPBE-D3(BJ)": 58.1, "ωB97M-V in C-PCM": 64.1}, {"member": "Si(OSiH₃)F₂–OSiH₃", "note": "Associative. Its zero leaves out the coming together of C₂H₄O₂ and HF from a dilute bath, whose free energy is +5 kJ/mol by ωB97M-V at 1 mol/L, from three waters round each.", "ωB97M-V": 36.1, "PBE0-D3(BJ)": 45.0, "r²SCAN-D4": 36.3, "LC-ωPBE-D3(BJ)": 41.3, "ωB97M-V in C-PCM": 56.1}], "agreement": {"margin": 4.0, "all methods": {"on_each_member's_sign": {"agree": 2, "disagree": 0}, "on_each_pair's_order": {"agree": 1, "disagree": 0}}, "PBE0-D3(BJ) against ωB97M-V": {"on_each_member's_sign": {"agree": 2, "disagree": 0}, "on_each_pair's_order": {"agree": 1, "disagree": 0}, "mean_difference": 5.55, "mean_absolute_difference_as_percent_of_the_mean_size": 12.3, "mean_absolute_difference_in_changes_between_members_as_percent_of_their_mean_size": 36.8}, "r²SCAN-D4 against ωB97M-V": {"on_each_member's_sign": {"agree": 2, "disagree": 0}, "on_each_pair's_order": {"agree": 1, "disagree": 0}, "mean_difference": -4.15, "mean_absolute_difference_as_percent_of_the_mean_size": 9.6, "mean_absolute_difference_in_changes_between_members_as_percent_of_their_mean_size": 47.8}, "LC-ωPBE-D3(BJ) against ωB97M-V": {"on_each_member's_sign": {"agree": 2, "disagree": 0}, "on_each_pair's_order": {"agree": 1, "disagree": 0}, "mean_difference": 4.5, "mean_absolute_difference_as_percent_of_the_mean_size": 10.0, "mean_absolute_difference_in_changes_between_members_as_percent_of_their_mean_size": 7.7}, "ωB97M-V in C-PCM against ωB97M-V": {"on_each_member's_sign": {"agree": 2, "disagree": 0}, "on_each_pair's_order": {"agree": 1, "disagree": 0}, "mean_difference": 14.9, "mean_absolute_difference_as_percent_of_the_mean_size": 33.0, "mean_absolute_difference_in_changes_between_members_as_percent_of_their_mean_size": 56.0}}}, {"quantity": "the path's highest free energy above the separate reactants at 25 °C, in kJ/mol", "methods_and_checks": ["Each cluster is a free molecule, whose name gives the bond that breaks after a dash, or as atoms 1 and 2 of its SMILES, and one step's rate isn't a film's etch rate. The functionals' values are def2-TZVPD single points by PySCF 2.15.1, in SMD water unless another continuum is named, on B3LYP-D4's structures, which a learned potential proposed, and with B3LYP-D4's vibrations. Any CCSD(T) is Psi4 1.11's DLPNO, with MP2's correction to the basis limit and ωB97M-V's solvation. The separate reactants are the cluster alone, and the etchant with its waters, each at 1 mol/L but for water, which is pure. Every method's barrier is along the path whose top is the lowest found by ωB97M-V, though it may start from a minimum beside that path, and every method's highest free energy is on that same path, which needn't be the lowest by the other methods. These calculations missed their check against measurements. ωB97M-V's barriers are 13 kJ/mol (17%) off on average for molecules in water, and order 49 of 53 clearly different pairs rightly, but its differences are about as far off as the measured ones are large. Against films' etch rates it's 27 kJ/mol (30%) off for Si, Ge and their compounds, and 44 (54%) too low for metals' oxides. It orders only 24 of 35 clear pairs of films rightly, and wrongly makes nitride faster than silica in dilute HF, and Ge slower than Si in H₂O₂.", "The etchant's parts start together, and the cost of bringing them together from a dilute bath is left out."], "members": [{"member": "Si(OSiH₃)(OH)₂–OSiH₃", "ωB97M-V": 54.3, "PBE0-D3(BJ)": 56.5, "r²SCAN-D4": 45.8, "LC-ωPBE-D3(BJ)": 58.1, "ωB97M-V in C-PCM": 64.1}, {"member": "Si(OSiH₃)F₂–OSiH₃", "ωB97M-V": 36.1, "PBE0-D3(BJ)": 45.0, "r²SCAN-D4": 36.3, "LC-ωPBE-D3(BJ)": 41.3, "ωB97M-V in C-PCM": 56.1}], "agreement": {"margin": 4.0, "all methods": {"on_each_member's_sign": {"agree": 2, "disagree": 0}, "on_each_pair's_order": {"agree": 1, "disagree": 0}}, "PBE0-D3(BJ) against ωB97M-V": {"on_each_member's_sign": {"agree": 2, "disagree": 0}, "on_each_pair's_order": {"agree": 1, "disagree": 0}, "mean_difference": 5.55, "mean_absolute_difference_as_percent_of_the_mean_size": 12.3, "mean_absolute_difference_in_changes_between_members_as_percent_of_their_mean_size": 36.8}, "r²SCAN-D4 against ωB97M-V": {"on_each_member's_sign": {"agree": 2, "disagree": 0}, "on_each_pair's_order": {"agree": 1, "disagree": 0}, "mean_difference": -4.15, "mean_absolute_difference_as_percent_of_the_mean_size": 9.6, "mean_absolute_difference_in_changes_between_members_as_percent_of_their_mean_size": 47.8}, "LC-ωPBE-D3(BJ) against ωB97M-V": {"on_each_member's_sign": {"agree": 2, "disagree": 0}, "on_each_pair's_order": {"agree": 1, "disagree": 0}, "mean_difference": 4.5, "mean_absolute_difference_as_percent_of_the_mean_size": 10.0, "mean_absolute_difference_in_changes_between_members_as_percent_of_their_mean_size": 7.7}, "ωB97M-V in C-PCM against ωB97M-V": {"on_each_member's_sign": {"agree": 2, "disagree": 0}, "on_each_pair's_order": {"agree": 1, "disagree": 0}, "mean_difference": 14.9, "mean_absolute_difference_as_percent_of_the_mean_size": 33.0, "mean_absolute_difference_in_changes_between_members_as_percent_of_their_mean_size": 56.0}}}]}